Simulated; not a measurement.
{"material": "Cc Ga₂Se₃(010) on R-3c PrAlO₃(10-14)", "family": "junctions of semiconductors and insulators", "design": {"substrate": "PrAlO3", "film": "Ga2Se3", "fit": 1}, "method": "One abrupt interface between two stoichiometric slabs in vacuum, at 0 K, with the film strained to the substrate. Indices are on the axes of each space group's standard setting. Each crystal was relaxed beforehand in r²SCAN+rVV10 in VASP. The learned potential PET-MAD ranked its faces and endings, and with D3 chose the arrangement, and but for magnetic metals and some other magnets set the film's thinning and inner displacements and each slab's far face, which DFT holds as they are. r²SCAN+rVV10 in our DFT code (PAW, 480 eV, dipole correction) relaxed up to 6 Å on each side of the interface, and the same atoms of each slab alone, for up to three pairs of endings. The values are those of the pair with the highest work of separation less the cost of its two cuts, which is the potential's less what the bare slabs gain in DFT. Band edges are those of the unstrained bulk crystals in HSE06, plus any spin–orbit shift from r²SCAN in VASP, lined up by the atoms' potentials in each slab's middle, and followed to the interface along any field there.", "check_against_measurements": {"summary": "The valence offsets were compared with published measurements on 103 pairs, whatever face was measured, and the conduction offsets on 40, many of them derived from measured gaps. They were 0.91 and 0.93 eV off (root mean square). Half of the valence offsets were within 0.38 eV, but 19 missed by over 1 eV, and the worst by 3.9 eV. Sorted afterwards, those with a face that is said to be made neutral by a partly filled plane, or with a warning of a field, did no better than predicting no change, and those with a gap of over 6 eV were about 1.2 eV off. The work and the dipole are unchecked. About a fifth of the library was added after this comparison: most of its magnets, ordered alloys and semimetals, every crystal of over 24 atoms, and those with Pr, Nd or a noble gas.", "properties": {"valence offset": {"bar": "missed, with a mean error in a change of 0.92 eV, against a bar of 0.35 and 1.76 for predicting no change", "least_change_taken_as_resolved": "0.95 eV"}, "conduction offset": {"bar": "missed, with a mean error in a change of 0.70 eV, against a bar of 0.35 and 1.42 for predicting no change", "least_change_taken_as_resolved": "0.95 eV"}}}, "known_limit": "Our DFT code often warns that a k-mesh, which is shifted off Γ, lacks the crystal's symmetry. For 107 bulk crystals with that warning, the HSE06 gaps were within 0.1 eV of VASP's. Its effect on the slabs is untested.", "warnings": ["The 4f electrons of Pr are held in the core, as for a trivalent atom, by pslibrary's PAW files with an added f projector that was set by agreement with VASP.", "In real PrAlO₃, 4f levels can lie inside this gap, which may then be narrower by over 1 eV, with a higher valence edge, and neither code has them.", "Nothing tests how far the two crystals would react in time, or whether this interface could be grown. Other faces, endings or oxygen contents can give very different values."], "caution": "Some of these results are doubtful; see the notes after them.", "substrate": {"formula": "PrAlO3", "space_group": "R-3c", "lattice_lengths_A": [5.335, 5.335, 12.949], "face": "(10-14)", "cells_in_the_ending": 1, "outer_planes_before_relaxing": "O₂, Pr₂Al₂O₂ at 1.2 Å, O₄ at 2.5 Å (the cut goes through a plane of O₄, and leaves it partly filled, with O₂)", "on_the_relaxed_bare_face": "each element's outermost atom lies at a depth of 0.0 Å for O, 1.0 Å for Pr and 1.1 Å for Al", "hse06_gap_eV": 5.44, "r2scan_rvv10_gap_without_spin_orbit_coupling_eV": 4.48, "spin_orbit_coupling_included": true, "bare_ionisation_energy_eV": 7.9, "bare_electron_affinity_eV": 2.45}, "film": {"formula": "Ga2Se3", "space_group": "Cc", "lattice_lengths_A": [6.68, 11.665, 6.658], "face": "(010)", "cells_in_the_ending": 1, "outer_planes_before_relaxing": "GaSe₂, Ga₂Se₂ at 2.0 Å", "on_the_relaxed_bare_face": "each element's outermost atom lies at a depth of 0.0 Å for Se and 0.6 Å for Ga", "note": "The lattice lengths are the unstrained crystal's, and the bare levels the strained film's.", "hse06_gap_eV": 2.06, "r2scan_rvv10_gap_without_spin_orbit_coupling_eV": 1.6, "spin_orbit_coupling_included": true, "bare_ionisation_energy_eV": 5.76, "bare_electron_affinity_eV": 3.71}, "fit": "2 cells of Ga₂Se₃(010) on 2 of PrAlO₃(10-14), with [101] along [20-2-1], in 80.3 Å² and 220 atoms; the film is strained by −1.5% and −3.2% in the plane and +1.4% along its normal", "values": {"valence_offset_eV": 2.88, "conduction_offset_eV": -0.51, "work_of_separation_J_per_m2": 0.72, "shortest_distance_across_A": 1.93, "interface_dipole_eV": 0.75, "alignment": "straddling (type I), with the lower conduction edge in Ga₂Se₃ and the higher valence edge in Ga₂Se₃"}, "standard_errors": {}, "definitions": {"valence_offset_eV": "The film's valence edge less the substrate's.", "conduction_offset_eV": "The film's conduction edge less the substrate's.", "work_of_separation_J_per_m2": "The energy to part the interface into two relaxed slabs, with the film still strained.", "shortest_distance_across_A": "The shortest distance between an atom of the substrate and one of the film.", "interface_dipole_eV": "How far joining raises the film's levels against the substrate's, from where a common vacuum level puts them."}, "search": ["the learned potential PET-MAD, with D3's dispersion, relaxed 32 placings, and has a work of separation of 0.73 J/m² for this one", "PrAlO₃ ends, before relaxing and in one cell of its face, in O₂, Pr₂Al₂O₂ at 1.2 Å, O₄ at 2.5 Å (the cut goes through a plane of O₄, and leaves it partly filled, with O₂)", "Ga₂Se₃ ends, before relaxing and in one cell of its face, in GaSe₂, Ga₂Se₂ at 2.0 Å", "the potential has no spin, and was given La in place of Pr"], "other_endings": [], "bonding": "shortest distance across 1.93 Å (Ga–O, the film's atom first); contacts within 1.17 times their covalent radii and 0.7 Å of both atoms' shortest: Ga–O 2.5 per nm² at 1.93–1.95 Å, Se–Pr 5.0 per nm² at 3.16–3.24 Å", "structure": {"cell_A": [[0.0, 7.522, 0.0], [-10.669, 0.0, 0.0], [0.0, 0.0, 56.0]], "symbols": "O O Pr Pr Al Al O O O O O O Pr Pr Al Al O O O O O O Pr Pr Al Al O O O O O O Pr Pr Al Al O O O O O O Pr Pr Al Al O O O O O O Pr Pr Al Al O O O O O O Pr Pr Al Al O O O O O O Pr Pr Al Al O O O O O O Pr Pr Al Al O O O O O O Pr Pr Al Al O O O O O O Pr Pr Al Al O O O O O O Pr Pr Al Al O O O O O O Pr Pr Al Al O O O O O O Pr Pr Al Al O O O O Se Se Ga Se Ga Ga Se Ga Se Se Se Se Ga Se Ga Ga Se Ga Se Se Se Se Ga Se Ga Ga Se Ga Se Se Se Se Ga Se Ga Ga Se Ga Se Se Se Se Ga Se Ga Ga Se Ga Se Se Se Se Ga Se Ga Ga Se Ga Se Se Se Se Ga Se Ga Ga Se Ga Se Se Se Se Ga Se Ga Ga Se Ga Se Se", "substrate_atoms": 140, "positions_from_the_learned_potential_A": [[-3.66, 3.67, 7.04], [-1.68, 7.43, 7.04], [-2.68, 1.77, 8.0], [-2.66, 5.53, 8.0], [-5.55, 7.42, 8.14], [-5.12, 3.66, 8.13], [-5.29, 1.77, 8.01], [-0.04, 5.53, 8.01], [-1.43, 3.61, 9.15], [-3.9, 7.37, 9.16], [-1.19, 7.47, 9.65], [-4.14, 3.7, 9.64], [-5.35, 5.53, 10.75], [-5.33, 1.77, 10.75], [-2.66, 3.66, 10.74], [-2.67, 7.42, 10.74], [-2.57, 5.54, 10.73], [-2.76, 1.78, 10.73], [-4.12, 7.33, 11.95], [-1.21, 3.57, 11.95], [-3.87, 3.77, 12.23], [-1.46, 0.01, 12.23], [-2.67, 1.79, 13.42], [-2.67, 5.55, 13.42], [-5.33, 7.43, 13.42], [-5.33, 3.67, 13.42], [-5.11, 1.79, 13.42], [-0.22, 5.55, 13.42], [-1.44, 3.52, 14.63], [-3.89, 7.29, 14.63], [-1.22, 0.08, 14.85], [-4.11, 3.84, 14.85], [-5.33, 5.57, 16.07], [-5.33, 1.81, 16.07], [-2.67, 3.69, 16.07], [-2.67, 7.45, 16.07], [-2.45, 5.57, 16.07], [-2.89, 1.81, 16.07], [-4.11, 7.31, 17.29], [-1.22, 3.55, 17.29], [-3.89, 3.86, 17.5], [-1.44, 0.1, 17.5], [-2.67, 1.83, 18.72], [-2.67, 5.6, 18.72], [-5.33, 7.48, 18.72], [-5.33, 3.72, 18.72], [-5.11, 1.83, 18.72], [-0.22, 5.6, 18.72], [-1.45, 3.62, 19.92], [-3.86, 7.37, 19.87], [-1.21, 0.05, 20.18], [-4.12, 3.81, 20.19], [-5.34, 5.59, 21.36], [-5.32, 1.88, 21.38], [-2.65, 3.72, 21.4], [-2.69, 7.49, 21.39], [-2.58, 5.6, 21.38], [-2.77, 1.85, 21.37], [-4.25, 7.44, 22.37], [-1.16, 3.68, 22.48], [-3.87, 3.77, 22.97], [-1.48, 0.02, 22.92], [-2.65, 1.89, 24.23], [-2.63, 5.57, 24.23], [-5.13, 7.49, 23.92], [-0.18, 3.73, 24.0], [-5.31, 1.83, 24.01], [-0.08, 5.64, 24.03], [-1.55, 3.71, 25.14], [-3.62, 7.47, 24.88], [-9.0, 3.67, 7.04], [-7.01, 7.43, 7.04], [-8.01, 1.77, 8.0], [-7.99, 5.53, 8.0], [-0.21, 7.42, 8.14], [-10.46, 3.66, 8.13], [-10.63, 1.77, 8.01], [-5.37, 5.53, 8.01], [-6.77, 3.61, 9.15], [-9.24, 7.37, 9.16], [-6.53, 7.47, 9.65], [-9.48, 3.7, 9.64], [-0.01, 5.53, 10.75], [-10.66, 1.77, 10.75], [-8.0, 3.66, 10.74], [-8.01, 7.42, 10.74], [-7.9, 5.54, 10.73], [-8.1, 1.78, 10.73], [-9.46, 7.33, 11.95], [-6.55, 3.57, 11.95], [-9.21, 3.77, 12.23], [-6.8, 0.01, 12.23], [-8.0, 1.79, 13.42], [-8.0, 5.55, 13.42], [-10.67, 7.43, 13.42], [-10.67, 3.67, 13.42], [-10.45, 1.79, 13.42], [-5.56, 5.55, 13.42], [-6.78, 3.52, 14.63], [-9.23, 7.29, 14.63], [-6.56, 0.08, 14.85], [-9.45, 3.84, 14.85], [-10.67, 5.57, 16.07], [-10.67, 1.81, 16.07], [-8.0, 3.69, 16.07], [-8.0, 7.45, 16.07], [-7.78, 5.57, 16.07], [-8.22, 1.81, 16.07], [-9.45, 7.31, 17.29], [-6.56, 3.55, 17.29], [-9.23, 3.86, 17.5], [-6.78, 0.1, 17.5], [-8.0, 1.83, 18.72], [-8.0, 5.6, 18.72], [-10.67, 7.48, 18.72], [-10.67, 3.72, 18.72], [-10.45, 1.83, 18.72], [-5.56, 5.6, 18.72], [-6.78, 3.62, 19.97], [-9.2, 7.38, 19.92], [-6.54, 0.05, 20.23], [-9.45, 3.81, 20.23], [-0.04, 5.62, 21.37], [-0.02, 1.85, 21.37], [-8.0, 3.72, 21.44], [-8.01, 7.49, 21.42], [-7.9, 5.6, 21.45], [-8.1, 1.85, 21.46], [-9.48, 7.43, 22.5], [-6.6, 3.68, 22.64], [-9.16, 3.78, 23.14], [-6.89, 0.01, 23.13], [-7.99, 1.88, 24.22], [-7.96, 5.61, 24.21], [-10.58, 7.49, 23.88], [-5.41, 3.73, 23.98], [-10.63, 1.84, 24.03], [-5.41, 5.63, 24.03], [-6.5, 3.71, 25.45], [-9.28, 7.47, 25.14], [-6.45, 3.55, 48.96], [-6.52, 0.07, 48.8], [-2.1, 1.77, 48.35], [-9.09, 1.78, 46.94], [-10.56, 3.67, 46.83], [-5.32, 3.65, 46.86], [-3.75, 1.8, 46.61], [-7.79, 1.92, 44.88], [-6.48, 3.84, 44.82], [-6.6, 7.32, 44.81], [-9.26, 1.67, 42.93], [-3.84, 1.97, 42.91], [-10.45, 3.79, 42.88], [-6.41, 3.68, 41.02], [-7.93, 5.56, 40.94], [-7.93, 1.8, 40.89], [-6.41, 7.44, 40.8], [-10.44, 0.03, 38.94], [-9.17, 1.97, 38.91], [-3.93, 1.67, 38.89], [-6.59, 3.55, 37.01], [-6.5, 0.09, 37.0], [-2.45, 1.91, 36.96], [-9.08, 1.8, 35.11], [-10.6, 3.68, 35.02], [-5.26, 3.68, 34.97], [-3.74, 1.8, 34.89], [-7.78, 1.91, 33.03], [-6.5, 3.85, 32.99], [-6.6, 7.31, 32.98], [-9.33, 1.67, 31.13], [-3.65, 1.9, 31.08], [-10.53, 3.81, 30.99], [-6.33, 3.71, 29.38], [-7.91, 5.53, 29.35], [-7.8, 1.85, 29.29], [-6.41, 7.43, 29.09], [-9.76, 7.45, 26.99], [-9.02, 2.11, 27.28], [-4.15, 1.76, 27.04], [-1.11, 7.31, 48.96], [-1.19, 3.84, 48.8], [-7.44, 5.53, 48.35], [-3.75, 5.54, 46.94], [-5.23, 7.43, 46.83], [-10.66, 7.41, 46.86], [-9.09, 5.56, 46.61], [-2.45, 5.69, 44.88], [-1.14, 0.08, 44.82], [-1.26, 3.56, 44.81], [-3.93, 5.43, 42.93], [-9.17, 5.73, 42.91], [-5.11, 0.03, 42.88], [-1.07, 7.44, 41.02], [-2.6, 1.79, 40.94], [-2.59, 5.56, 40.89], [-1.08, 3.68, 40.8], [-5.11, 3.79, 38.94], [-3.83, 5.73, 38.91], [-9.26, 5.43, 38.89], [-1.26, 7.31, 37.01], [-1.17, 3.85, 37.0], [-7.78, 5.67, 36.96], [-3.74, 5.56, 35.11], [-5.26, 7.44, 35.02], [-10.6, 7.44, 34.97], [-9.08, 5.56, 34.89], [-2.44, 5.67, 33.03], [-1.16, 0.09, 32.99], [-1.26, 3.55, 32.98], [-3.84, 5.46, 31.04], [-9.32, 5.77, 31.18], [-5.03, 0.05, 31.09], [-1.13, 7.49, 28.6], [-2.71, 1.83, 28.91], [-2.57, 5.56, 28.89], [-1.09, 3.67, 28.87], [-5.47, 3.71, 27.07], [-4.13, 5.67, 27.1], [-8.97, 5.29, 27.23]], "relaxed_positions_A": [[-3.66, 3.67, 7.04], [-1.68, 7.43, 7.04], [-2.68, 1.77, 8.0], [-2.66, 5.53, 8.0], [-5.55, 7.42, 8.14], [-5.12, 3.66, 8.13], [-5.29, 1.77, 8.01], [-0.04, 5.53, 8.01], [-1.43, 3.61, 9.15], [-3.9, 7.37, 9.16], [-1.19, 7.47, 9.65], [-4.14, 3.7, 9.64], [-5.35, 5.53, 10.75], [-5.33, 1.77, 10.75], [-2.66, 3.66, 10.74], [-2.67, 7.42, 10.74], [-2.57, 5.54, 10.73], [-2.76, 1.78, 10.73], [-4.12, 7.33, 11.95], [-1.21, 3.57, 11.95], [-3.87, 3.77, 12.23], [-1.46, 0.01, 12.23], [-2.67, 1.79, 13.42], [-2.67, 5.55, 13.42], [-5.33, 7.43, 13.42], [-5.33, 3.67, 13.42], [-5.11, 1.79, 13.42], [-0.22, 5.55, 13.42], [-1.44, 3.52, 14.63], [-3.89, 7.29, 14.63], [-1.22, 0.08, 14.85], [-4.11, 3.84, 14.85], [-5.33, 5.57, 16.07], [-5.33, 1.81, 16.07], [-2.67, 3.69, 16.07], [-2.67, 7.45, 16.07], [-2.45, 5.57, 16.07], [-2.89, 1.81, 16.07], [-4.11, 7.31, 17.29], [-1.22, 3.55, 17.29], [-3.89, 3.86, 17.5], [-1.44, 0.1, 17.5], [-2.67, 1.83, 18.72], [-2.67, 5.6, 18.72], [-5.33, 7.48, 18.72], [-5.33, 3.72, 18.72], [-5.11, 1.83, 18.72], [-0.22, 5.6, 18.72], [-1.48, 3.61, 19.88], [-3.83, 7.37, 19.85], [-1.18, 0.08, 20.2], [-4.15, 3.84, 20.22], [-5.35, 5.61, 21.35], [-5.32, 1.89, 21.36], [-2.64, 3.74, 21.39], [-2.68, 7.5, 21.38], [-2.54, 5.61, 21.38], [-2.8, 1.87, 21.38], [-4.26, 7.45, 22.33], [-1.11, 3.69, 22.44], [-3.81, 3.8, 23.0], [-1.49, 0.05, 22.91], [-2.63, 1.91, 24.16], [-2.59, 5.59, 24.17], [-5.11, 7.5, 23.89], [-0.15, 3.74, 23.99], [-5.28, 1.86, 23.95], [-0.09, 5.66, 23.98], [-1.53, 3.72, 25.11], [-3.61, 7.49, 24.84], [-9.0, 3.67, 7.04], [-7.01, 7.43, 7.04], [-8.01, 1.77, 8.0], [-7.99, 5.53, 8.0], [-0.21, 7.42, 8.14], [-10.46, 3.66, 8.13], [-10.63, 1.77, 8.01], [-5.37, 5.53, 8.01], [-6.77, 3.61, 9.15], [-9.24, 7.37, 9.16], [-6.53, 7.47, 9.65], [-9.48, 3.7, 9.64], [-0.01, 5.53, 10.75], [-10.66, 1.77, 10.75], [-8.0, 3.66, 10.74], [-8.01, 7.42, 10.74], [-7.9, 5.54, 10.73], [-8.1, 1.78, 10.73], [-9.46, 7.33, 11.95], [-6.55, 3.57, 11.95], [-9.21, 3.77, 12.23], [-6.8, 0.01, 12.23], [-8.0, 1.79, 13.42], [-8.0, 5.55, 13.42], [-10.67, 7.43, 13.42], [-10.67, 3.67, 13.42], [-10.45, 1.79, 13.42], [-5.56, 5.55, 13.42], [-6.78, 3.52, 14.63], [-9.23, 7.29, 14.63], [-6.56, 0.08, 14.85], [-9.45, 3.84, 14.85], [-10.67, 5.57, 16.07], [-10.67, 1.81, 16.07], [-8.0, 3.69, 16.07], [-8.0, 7.45, 16.07], [-7.78, 5.57, 16.07], [-8.22, 1.81, 16.07], [-9.45, 7.31, 17.29], [-6.56, 3.55, 17.29], [-9.23, 3.86, 17.5], [-6.78, 0.1, 17.5], [-8.0, 1.83, 18.72], [-8.0, 5.6, 18.72], [-10.67, 7.48, 18.72], [-10.67, 3.72, 18.72], [-10.45, 1.83, 18.72], [-5.56, 5.6, 18.72], [-6.81, 3.61, 19.92], [-9.16, 7.37, 19.88], [-6.52, 0.08, 20.24], [-9.48, 3.84, 20.25], [-0.04, 5.64, 21.35], [0.0, 1.86, 21.36], [-7.99, 3.73, 21.42], [-8.0, 7.5, 21.41], [-7.87, 5.61, 21.43], [-8.13, 1.87, 21.44], [-9.51, 7.43, 22.43], [-6.54, 3.68, 22.56], [-9.11, 3.8, 23.17], [-6.89, 0.05, 23.1], [-7.95, 1.91, 24.22], [-7.92, 5.62, 24.2], [-10.55, 7.51, 23.84], [-5.4, 3.74, 23.94], [-10.61, 1.85, 23.98], [-5.42, 5.65, 23.96], [-6.57, 3.72, 25.36], [-9.21, 7.49, 25.06], [-6.51, 3.56, 48.88], [-6.59, 0.08, 48.72], [-2.17, 1.77, 48.26], [-9.15, 1.78, 46.86], [-10.63, 3.68, 46.75], [-5.39, 3.66, 46.78], [-3.82, 1.81, 46.52], [-7.85, 1.93, 44.79], [-6.54, 3.84, 44.74], [-6.66, 7.33, 44.72], [-9.33, 1.68, 42.85], [-3.9, 1.97, 42.83], [-10.51, 3.8, 42.8], [-6.47, 3.69, 40.94], [-8.0, 5.56, 40.85], [-7.99, 1.8, 40.8], [-6.48, 7.45, 40.72], [-10.51, 0.04, 38.86], [-9.23, 1.97, 38.83], [-3.99, 1.68, 38.81], [-6.66, 3.56, 36.93], [-6.57, 0.09, 36.91], [-2.51, 1.91, 36.88], [-9.14, 1.81, 35.02], [-10.66, 3.68, 34.94], [-5.33, 3.68, 34.89], [-3.81, 1.81, 34.8], [-7.84, 1.92, 32.94], [-6.56, 3.85, 32.91], [-6.66, 7.32, 32.89], [-9.4, 1.68, 31.05], [-3.71, 1.91, 30.97], [-10.61, 3.81, 30.9], [-6.4, 3.73, 29.32], [-7.98, 5.53, 29.27], [-7.87, 1.86, 29.22], [-6.48, 7.44, 29.0], [-9.76, 7.45, 26.91], [-9.08, 2.13, 27.19], [-4.23, 1.79, 26.92], [-1.18, 7.32, 48.88], [-1.25, 3.84, 48.72], [-7.5, 5.53, 48.26], [-3.82, 5.54, 46.86], [-5.29, 7.44, 46.75], [-10.72, 7.42, 46.78], [-9.15, 5.57, 46.52], [-2.52, 5.69, 44.79], [-1.21, 0.08, 44.74], [-1.33, 3.56, 44.72], [-3.99, 5.44, 42.85], [-9.23, 5.73, 42.83], [-5.18, 0.03, 42.8], [-1.14, 7.45, 40.94], [-2.66, 1.8, 40.85], [-2.66, 5.56, 40.8], [-1.14, 3.69, 40.72], [-5.17, 3.8, 38.86], [-3.9, 5.73, 38.83], [-9.33, 5.44, 38.81], [-1.32, 7.32, 36.93], [-1.23, 3.85, 36.91], [-7.84, 5.68, 36.88], [-3.81, 5.57, 35.02], [-5.33, 7.44, 34.94], [-10.66, 7.44, 34.89], [-9.14, 5.57, 34.8], [-2.51, 5.68, 32.94], [-1.23, 0.09, 32.91], [-1.33, 3.56, 32.89], [-3.89, 5.46, 30.94], [-9.43, 5.81, 31.05], [-5.09, 0.05, 31.01], [-1.22, 7.5, 28.38], [-2.79, 1.85, 28.8], [-2.65, 5.57, 28.78], [-1.16, 3.68, 28.76], [-5.55, 3.73, 27.01], [-4.2, 5.67, 26.98], [-9.04, 5.26, 27.13]], "largest_force_eV_per_A": 0.068}, "notes_on_the_results": {"warnings": ["PrAlO₃'s bare levels, and so the dipole, are those of its partly filled plane, and may be far from a real surface's. So may the line-up, where the crystals hardly bond."]}, "run_times": ["structure search with the learned potential PET-MAD and D3 (220 atoms): 439 s on 16 vCPUs (AMD EPYC).", "r²SCAN+rVV10 potentials and edges of a bulk crystal in our DFT code, 2 runs (10 atoms): 10 to 39 s each on 16 vCPUs (AMD EPYC).", "HSE06 band edges of a bulk crystal in our DFT code (10 atoms): 59 s on 16 vCPUs (AMD EPYC).", "HSE06 band edges of a bulk crystal in our DFT code (10 atoms): 19 s on 16 vCPUs (AMD EPYC).", "r²SCAN+rVV10 relaxation of a slab in our DFT code, 3 runs (80 to 220 atoms): 97 to 1,715 s each on 16 vCPUs (AMD EPYC, Intel Xeon).", "r²SCAN+rVV10 single point of a slab in our DFT code, 3 runs (80 to 220 atoms): 52 to 421 s each on 16 vCPUs (AMD EPYC)."]}